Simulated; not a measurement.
{"series": "The 180° wall on (010), with the tetragonal pattern reversed and the polar layers in register, which is locally Pbca, moving so that the threefold oxygens pass through the cations' plane, into the next tetrahedron along c, with F in place of O, with a charge of +1, at (0.25, 0.25, 0.25) of the non-polar parent's cell, in a supercell of 168 sites", "what_changes": "the crystal", "about": "These values are gathered from the members' own records, and the series may have further members that aren't given here. A pair of members is compared in the methods that have both. The methods disagree on it if two put it in opposite orders, each by more than any stated margin, and it's otherwise too close to tell if one is within that margin. Signs are counted likewise. A percentage is null where the mean size is within the margin. Agreement between methods doesn't show that they're right.", "quantities": [{"quantity": "the defect's binding energy to the wall, in eV", "methods_and_checks": ["Plane-wave PAW DFT at 0 K in the DFT code. The structures are r²SCAN+rVV10's, and the other methods are single points on those, scaled to their own lattices. No measured binding energy was found. In cells of 1.5 to 2.25 times the area, those of 54 cases in wurtzites changed on average by 7% of their mean size (one more took another form), three in PbTiO₃ by 27% and nine in HfO₂ by 23%."], "members": [{"member": "HfO₂", "r²SCAN+rVV10": 0.0, "r²SCAN": 0.0, "PBEsol": 0.0, "LDA": 0.0, "HSE06": 0.0}, {"member": "Hf₀.₅Zr₀.₅O₂ (ordered, in planes that alternate along c)", "r²SCAN+rVV10": 0.0, "r²SCAN": 0.002, "PBEsol": 0.001, "LDA": 0.0, "HSE06": 0.003}], "agreement": {"margin": 0.02, "all methods": {"on_each_member's_sign": {"agree": 0, "disagree": 0, "too_close_to_tell": 2}, "on_each_pair's_order": {"agree": 0, "disagree": 0, "too_close_to_tell": 1}}, "r²SCAN against r²SCAN+rVV10": {"on_each_member's_sign": {"agree": 0, "disagree": 0, "too_close_to_tell": 2}, "on_each_pair's_order": {"agree": 0, "disagree": 0, "too_close_to_tell": 1}, "mean_difference": 0.001, "mean_absolute_difference_as_percent_of_the_mean_size": null, "mean_absolute_difference_in_changes_between_members_as_percent_of_their_mean_size": null}, "PBEsol against r²SCAN+rVV10": {"on_each_member's_sign": {"agree": 0, "disagree": 0, "too_close_to_tell": 2}, "on_each_pair's_order": {"agree": 0, "disagree": 0, "too_close_to_tell": 1}, "mean_difference": 0.0005, "mean_absolute_difference_as_percent_of_the_mean_size": null, "mean_absolute_difference_in_changes_between_members_as_percent_of_their_mean_size": null}, "LDA against r²SCAN+rVV10": {"on_each_member's_sign": {"agree": 0, "disagree": 0, "too_close_to_tell": 2}, "on_each_pair's_order": {"agree": 0, "disagree": 0, "too_close_to_tell": 1}, "mean_difference": 0.0, "mean_absolute_difference_as_percent_of_the_mean_size": null, "mean_absolute_difference_in_changes_between_members_as_percent_of_their_mean_size": null}, "HSE06 against r²SCAN+rVV10": {"on_each_member's_sign": {"agree": 0, "disagree": 0, "too_close_to_tell": 2}, "on_each_pair's_order": {"agree": 0, "disagree": 0, "too_close_to_tell": 1}, "mean_difference": 0.0015, "mean_absolute_difference_as_percent_of_the_mean_size": null, "mean_absolute_difference_in_changes_between_members_as_percent_of_their_mean_size": null}}}, {"quantity": "the barrier of the step through the defect, as the mean of its two directions, less the clean wall's, in eV", "methods_and_checks": ["Plane-wave PAW DFT at 0 K in the DFT code. The structures are r²SCAN+rVV10's, and the other methods are single points on those, scaled to their own lattices. These barriers are for a periodic cell, and none has been checked against a measurement. In AlN eight defects' effects on one changed by 100% of their mean size, on average, in a cell of twice the area."], "members": [{"member": "HfO₂", "r²SCAN+rVV10": 0.113, "r²SCAN": 0.117, "PBEsol": 0.101, "LDA": 0.1, "HSE06": 0.114}, {"member": "Hf₀.₅Zr₀.₅O₂ (ordered, in planes that alternate along c)", "r²SCAN+rVV10": 0.104, "r²SCAN": 0.109, "PBEsol": 0.095, "LDA": 0.092, "HSE06": 0.11}], "agreement": {"margin": 0.02, "all methods": {"on_each_member's_sign": {"agree": 2, "disagree": 0}, "on_each_pair's_order": {"agree": 0, "disagree": 0, "too_close_to_tell": 1}}, "r²SCAN against r²SCAN+rVV10": {"on_each_member's_sign": {"agree": 2, "disagree": 0}, "on_each_pair's_order": {"agree": 0, "disagree": 0, "too_close_to_tell": 1}, "mean_difference": 0.0045, "mean_absolute_difference_as_percent_of_the_mean_size": 4.1, "mean_absolute_difference_in_changes_between_members_as_percent_of_their_mean_size": null}, "PBEsol against r²SCAN+rVV10": {"on_each_member's_sign": {"agree": 2, "disagree": 0}, "on_each_pair's_order": {"agree": 0, "disagree": 0, "too_close_to_tell": 1}, "mean_difference": -0.0105, "mean_absolute_difference_as_percent_of_the_mean_size": 9.7, "mean_absolute_difference_in_changes_between_members_as_percent_of_their_mean_size": null}, "LDA against r²SCAN+rVV10": {"on_each_member's_sign": {"agree": 2, "disagree": 0}, "on_each_pair's_order": {"agree": 0, "disagree": 0, "too_close_to_tell": 1}, "mean_difference": -0.0125, "mean_absolute_difference_as_percent_of_the_mean_size": 11.5, "mean_absolute_difference_in_changes_between_members_as_percent_of_their_mean_size": null}, "HSE06 against r²SCAN+rVV10": {"on_each_member's_sign": {"agree": 2, "disagree": 0}, "on_each_pair's_order": {"agree": 0, "disagree": 0, "too_close_to_tell": 1}, "mean_difference": 0.0035, "mean_absolute_difference_as_percent_of_the_mean_size": 3.2, "mean_absolute_difference_in_changes_between_members_as_percent_of_their_mean_size": null}}}, {"quantity": "the highest climb to pass the defect, in the harder direction, less the clean wall's barrier, in eV", "methods_and_checks": ["Plane-wave PAW DFT at 0 K in the DFT code. The structures are r²SCAN+rVV10's, and the other methods are single points on those, scaled to their own lattices. These barriers are for a periodic cell, and none has been checked against a measurement. In AlN eight defects' effects on one changed by 100% of their mean size, on average, in a cell of twice the area."], "members": [{"member": "HfO₂", "r²SCAN+rVV10": 0.14, "r²SCAN": 0.149, "PBEsol": 0.129, "LDA": 0.123, "HSE06": 0.15}, {"member": "Hf₀.₅Zr₀.₅O₂ (ordered, in planes that alternate along c)", "r²SCAN+rVV10": 0.134, "r²SCAN": 0.145, "PBEsol": 0.125, "LDA": 0.118, "HSE06": 0.15}], "agreement": {"margin": 0.02, "all methods": {"on_each_member's_sign": {"agree": 2, "disagree": 0}, "on_each_pair's_order": {"agree": 0, "disagree": 0, "too_close_to_tell": 1}}, "r²SCAN against r²SCAN+rVV10": {"on_each_member's_sign": {"agree": 2, "disagree": 0}, "on_each_pair's_order": {"agree": 0, "disagree": 0, "too_close_to_tell": 1}, "mean_difference": 0.01, "mean_absolute_difference_as_percent_of_the_mean_size": 7.3, "mean_absolute_difference_in_changes_between_members_as_percent_of_their_mean_size": null}, "PBEsol against r²SCAN+rVV10": {"on_each_member's_sign": {"agree": 2, "disagree": 0}, "on_each_pair's_order": {"agree": 0, "disagree": 0, "too_close_to_tell": 1}, "mean_difference": -0.01, "mean_absolute_difference_as_percent_of_the_mean_size": 7.3, "mean_absolute_difference_in_changes_between_members_as_percent_of_their_mean_size": null}, "LDA against r²SCAN+rVV10": {"on_each_member's_sign": {"agree": 2, "disagree": 0}, "on_each_pair's_order": {"agree": 0, "disagree": 0, "too_close_to_tell": 1}, "mean_difference": -0.0165, "mean_absolute_difference_as_percent_of_the_mean_size": 12.0, "mean_absolute_difference_in_changes_between_members_as_percent_of_their_mean_size": null}, "HSE06 against r²SCAN+rVV10": {"on_each_member's_sign": {"agree": 2, "disagree": 0}, "on_each_pair's_order": {"agree": 0, "disagree": 0, "too_close_to_tell": 1}, "mean_difference": 0.013, "mean_absolute_difference_as_percent_of_the_mean_size": 9.5, "mean_absolute_difference_in_changes_between_members_as_percent_of_their_mean_size": null}}}]}